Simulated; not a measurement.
{"material": "Fm-3m MgO(100) on Fm-3m PbSe(100)", "family": "junctions of semiconductors and insulators", "design": {"substrate": "PbSe", "film": "MgO", "fit": 1}, "method": "One abrupt interface between two stoichiometric slabs in vacuum, at 0 K, with the film strained to the substrate. Indices are on the axes of each space group's standard setting. Each crystal was relaxed beforehand in r²SCAN+rVV10 in VASP. The learned potential PET-MAD ranked its faces and endings, and with D3 chose the arrangement, and but for magnetic metals and some other magnets set the film's thinning and inner displacements and each slab's far face, which DFT holds as they are. r²SCAN+rVV10 in our DFT code (PAW, 480 eV, dipole correction) relaxed up to 6 Å on each side of the interface, and the same atoms of each slab alone, for up to three pairs of endings. The values are those of the pair with the highest work of separation less the cost of its two cuts, which is the potential's less what the bare slabs gain in DFT. Band edges are those of the unstrained bulk crystals in HSE06, plus any spin–orbit shift, lined up by the atoms' potentials in each slab's middle, and followed to the interface along any field there. The spin–orbit shifts of PbSe are HSE06's own, on that build. They're how far the whole zone's edges move, against the mean potential, when the coupling is turned on.", "check_against_measurements": {"summary": "The valence offsets were compared with published measurements on 103 pairs, whatever face was measured, and the conduction offsets on 40, many of them derived from measured gaps. They were 0.91 and 0.93 eV off (root mean square). Half of the valence offsets were within 0.38 eV, but 19 missed by over 1 eV, and the worst by 3.9 eV. Sorted afterwards, those with a face that is said to be made neutral by a partly filled plane, or with a warning of a field, did no better than predicting no change, and those with a gap of over 6 eV were about 1.2 eV off. The work and the dipole are unchecked. About a fifth of the library was added after this comparison: most of its magnets, ordered alloys and semimetals, every crystal of over 24 atoms, and those with Pr, Nd or a noble gas.", "properties": {"valence offset": {"bar": "missed, with a mean error in a change of 0.92 eV, against a bar of 0.35 and 1.76 for predicting no change", "least_change_taken_as_resolved": "0.95 eV"}, "conduction offset": {"bar": "missed, with a mean error in a change of 0.70 eV, against a bar of 0.35 and 1.42 for predicting no change", "least_change_taken_as_resolved": "0.95 eV"}}}, "known_limit": "Our DFT code often warns that a k-mesh, which is shifted off Γ, lacks the crystal's symmetry. For 107 bulk crystals with that warning, the HSE06 gaps were within 0.1 eV of VASP's. Its effect on the slabs is untested.", "warnings": ["Nothing tests how far the two crystals would react in time, or whether this interface could be grown. Other faces, endings or oxygen contents can give very different values."], "caution": "Some of these results are doubtful; see the notes after them.", "substrate": {"formula": "PbSe", "space_group": "Fm-3m", "lattice_lengths_A": [6.145, 6.145, 6.145], "face": "(100)", "cells_in_the_ending": 1, "outer_planes_before_relaxing": "PbSe, PbSe at 3.1 Å", "on_the_relaxed_bare_face": "each element's outermost atom lies at a depth of 0.0 Å for Se and 0.0 Å for Pb", "hse06_gap_eV": 0.15, "r2scan_rvv10_gap_without_spin_orbit_coupling_eV": 0.57, "spin_orbit_coupling_included": true, "bare_ionisation_energy_eV": 4.46, "bare_electron_affinity_eV": 4.3}, "film": {"formula": "MgO", "space_group": "Fm-3m", "lattice_lengths_A": [4.185, 4.185, 4.185], "face": "(100)", "cells_in_the_ending": 1, "outer_planes_before_relaxing": "MgO, MgO at 2.1 Å", "on_the_relaxed_bare_face": "each element's outermost atom lies at a depth of 0.0 Å for O and 0.0 Å for Mg", "note": "The lattice lengths are the unstrained crystal's, and the bare levels the strained film's.", "hse06_gap_eV": 6.69, "r2scan_rvv10_gap_without_spin_orbit_coupling_eV": 5.78, "spin_orbit_coupling_included": false, "bare_ionisation_energy_eV": 6.43, "bare_electron_affinity_eV": -0.26}, "fit": "2 cells of MgO(100) on 1 of PbSe(100), with [010] along [011], in 18.9 Å² and 52 atoms; the film is strained by +3.8% and +3.8% in the plane and −1.8% along its normal", "values": {"valence_offset_eV": -1.89, "conduction_offset_eV": 4.64, "work_of_separation_J_per_m2": 0.49, "shortest_distance_across_A": 3.06, "interface_dipole_eV": 0.08, "alignment": "straddling (type I), with the lower conduction edge in PbSe and the higher valence edge in PbSe"}, "standard_errors": {}, "definitions": {"valence_offset_eV": "The film's valence edge less the substrate's.", "conduction_offset_eV": "The film's conduction edge less the substrate's.", "work_of_separation_J_per_m2": "The energy to part the interface into two relaxed slabs, with the film still strained.", "shortest_distance_across_A": "The shortest distance between an atom of the substrate and one of the film.", "interface_dipole_eV": "How far joining raises the film's levels against the substrate's, from where a common vacuum level puts them."}, "search": ["the learned potential PET-MAD, with D3's dispersion, relaxed 32 placings, and has a work of separation of 0.59 J/m² for this one", "PbSe ends, before relaxing and in one cell of its face, in PbSe, PbSe at 3.1 Å", "MgO ends, before relaxing and in one cell of its face, in MgO, MgO at 2.1 Å"], "other_endings": [], "bonding": "shortest distance across 3.06 Å (Mg–Se, the film's atom first); contacts within 1.17 times their covalent radii and 0.7 Å of both atoms' shortest: Mg–Pb 5.3 per nm² at 3.18 Å", "structure": {"cell_A": [[4.345, 0.0, 0.0], [0.0, 4.345, 0.0], [0.0, 0.0, 56.0]], "symbols": "Pb Se Pb Se Pb Se Pb Se Pb Se Pb Se Pb Se Pb Se Mg O Mg O Mg O Mg O Mg O Mg O Mg O Mg O Mg O Mg O Mg O Mg O Mg O Mg O Mg O Mg O Mg O Mg O", "substrate_atoms": 16, "positions_from_the_learned_potential_A": [[2.17, 2.17, 7.57], [4.34, 4.34, 7.55], [4.34, 4.34, 10.44], [2.17, 2.17, 10.45], [2.17, 2.17, 13.65], [0.0, 0.0, 13.65], [0.0, 0.0, 16.72], [2.17, 2.17, 16.72], [2.17, 2.17, 19.8], [0.0, 0.0, 19.8], [0.0, 0.0, 22.87], [2.17, 2.17, 22.87], [2.17, 2.19, 26.02], [4.34, 0.03, 26.1], [4.34, 4.2, 28.96], [2.17, 2.25, 28.96], [2.17, 2.57, 48.43], [2.17, 0.39, 48.45], [2.17, 0.4, 46.38], [2.17, 2.57, 46.37], [2.17, 2.57, 44.33], [2.17, 0.39, 44.31], [2.17, 0.4, 42.27], [4.34, 0.4, 42.27], [2.17, 2.57, 40.21], [2.17, 0.4, 40.21], [2.17, 0.4, 38.16], [4.34, 0.4, 38.16], [2.17, 2.57, 36.09], [2.17, 0.4, 36.12], [2.17, 0.39, 34.04], [2.17, 2.57, 34.06], [2.17, 2.56, 31.91], [2.17, 0.38, 32.0], [4.34, 0.39, 48.43], [4.34, 2.57, 48.45], [4.34, 2.57, 46.38], [4.34, 0.39, 46.37], [4.34, 0.4, 44.33], [4.34, 2.57, 44.31], [4.34, 2.57, 42.27], [2.17, 2.57, 42.27], [4.34, 0.4, 40.21], [4.34, 2.57, 40.21], [4.34, 2.57, 38.16], [2.17, 2.57, 38.16], [4.34, 0.4, 36.1], [4.34, 2.57, 36.12], [4.34, 2.57, 34.04], [4.34, 0.4, 34.08], [4.34, 0.41, 32.06], [4.34, 2.57, 31.99]], "relaxed_positions_A": [[2.17, 2.17, 7.57], [4.34, 4.34, 7.55], [4.34, 4.34, 10.44], [2.17, 2.17, 10.45], [2.17, 2.17, 13.65], [0.0, 0.0, 13.65], [0.0, 0.0, 16.72], [2.17, 2.17, 16.72], [2.17, 2.17, 19.8], [0.0, 0.0, 19.8], [0.0, 0.0, 22.87], [2.17, 2.17, 22.87], [2.17, 2.11, 26.01], [4.34, -0.06, 26.05], [4.34, 4.03, 28.96], [2.17, 2.12, 28.92], [2.17, 2.6, 48.43], [2.17, 0.43, 48.46], [2.17, 0.43, 46.39], [2.16, 2.6, 46.37], [2.16, 2.6, 44.33], [2.17, 0.43, 44.31], [2.17, 0.43, 42.27], [4.34, 0.43, 42.27], [2.17, 2.61, 40.21], [2.17, 0.43, 40.21], [2.17, 0.43, 38.16], [4.34, 0.43, 38.16], [2.17, 2.6, 36.1], [2.17, 0.43, 36.1], [2.17, 0.43, 34.04], [2.17, 2.6, 34.04], [2.17, 2.6, 31.94], [2.17, 0.42, 31.98], [4.34, 0.43, 48.43], [4.34, 2.6, 48.46], [4.34, 2.6, 46.39], [4.34, 0.43, 46.37], [4.34, 0.43, 44.33], [4.34, 2.6, 44.31], [4.34, 2.61, 42.27], [2.17, 2.61, 42.27], [4.34, 0.43, 40.21], [4.34, 2.61, 40.21], [4.34, 2.61, 38.16], [2.17, 2.61, 38.16], [4.34, 0.43, 36.11], [4.34, 2.61, 36.1], [4.34, 2.61, 34.04], [4.34, 0.44, 34.06], [4.34, 0.45, 32.05], [4.34, 2.62, 31.95]], "largest_force_eV_per_A": 0.043}, "notes_on_the_results": {"warnings": ["Spin–orbit coupling may close or invert PbSe's gap, so its edges may be out by a few tenths of an eV.", "The comparison with measurements had no search of the whole zone, and took every spin–orbit shift from r²SCAN, so it doesn't test how the edges of PbSe are found here."]}, "run_times": ["structure search with the learned potential PET-MAD and D3 (52 atoms): 73 s on 16 vCPUs (AMD EPYC).", "r²SCAN+rVV10 potentials and edges of a bulk crystal in our DFT code, 2 runs (2 atoms): 4 to 6 s each on 16 vCPUs (AMD EPYC, Intel Xeon).", "HSE06 band edges of a bulk crystal in our DFT code, 2 runs (2 atoms): 4 to 6 s each on 16 vCPUs (AMD EPYC).", "r²SCAN+rVV10 relaxation of a slab in our DFT code, 3 runs (16 to 52 atoms): 29 to 136 s each on 16 vCPUs (AMD EPYC, Intel Xeon).", "r²SCAN+rVV10 single point of a slab in our DFT code, 3 runs (16 to 52 atoms): 12 to 101 s each on 16 vCPUs (AMD EPYC, Intel Xeon).", "HSE06 band edges of PbSe, at listed points and over the zone, in our DFT code (2 atoms): 9 s on 16 vCPUs (Intel Xeon).", "HSE06 band edges of PbSe over the zone, without and with spin–orbit coupling, each started from r²SCAN, in our DFT code (2 atoms): 41 s on 16 vCPUs (Intel Xeon).", "HSE06 band edges of MgO, at listed points and over the zone, in our DFT code (2 atoms): 10 s on 16 vCPUs (Intel Xeon)."]}